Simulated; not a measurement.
{"material": "F-43m ErNiSb(110) on R3c BiAlO₃(11-20)", "family": "junctions of semiconductors and insulators", "design": {"substrate": "BiAlO3", "film": "ErNiSb", "fit": 1}, "method": "One abrupt interface between two stoichiometric slabs in vacuum, at 0 K, with the film strained to the substrate. Indices are on the axes of each space group's standard setting. Each crystal was relaxed beforehand in r²SCAN+rVV10 in VASP. The learned potential PET-MAD ranked its faces and endings, and with D3 chose the arrangement, and but for magnetic metals and some other magnets set the film's thinning and inner displacements and each slab's far face, which DFT holds as they are. r²SCAN+rVV10 in our DFT code (PAW, 480 eV, dipole correction) relaxed up to 6 Å on each side of the interface, and the same atoms of each slab alone, for up to three pairs of endings. The values are those of the pair with the highest work of separation less the cost of its two cuts, which is the potential's. Band edges are those of the unstrained bulk crystals in HSE06, plus any spin–orbit shift, lined up by the atoms' potentials in each slab's middle, and followed to the interface along any field there. The spin–orbit shifts of BiAlO₃ are HSE06's own, on that build. They're how far the whole zone's edges move, against the mean potential, when the coupling is turned on. The spin–orbit shifts of ErNiSb are from r²SCAN in VASP.", "check_against_measurements": {"summary": "The valence offsets were compared with published measurements on 103 pairs, whatever face was measured, and the conduction offsets on 40, many of them derived from measured gaps. They were 0.91 and 0.93 eV off (root mean square). Half of the valence offsets were within 0.38 eV, but 19 missed by over 1 eV, and the worst by 3.9 eV. Sorted afterwards, those with a face that is said to be made neutral by a partly filled plane, or with a warning of a field, did no better than predicting no change, and those with a gap of over 6 eV were about 1.2 eV off. The work and the dipole are unchecked. About a fifth of the library was added after this comparison: most of its magnets, ordered alloys and semimetals, every crystal of over 24 atoms, and those with Pr, Nd or a noble gas.", "properties": {"valence offset": {"bar": "missed, with a mean error in a change of 0.92 eV, against a bar of 0.35 and 1.76 for predicting no change", "least_change_taken_as_resolved": "0.95 eV"}, "conduction offset": {"bar": "missed, with a mean error in a change of 0.70 eV, against a bar of 0.35 and 1.42 for predicting no change", "least_change_taken_as_resolved": "0.95 eV"}}}, "known_limit": "Where our DFT code holds a lanthanide's 4f shell in the core, it uses pslibrary's PAW files with an added f projector. That projector was set by agreement with VASP, so a repeat in VASP isn't wholly independent. Our DFT code often warns that a k-mesh, which is shifted off Γ, lacks the crystal's symmetry. For 107 bulk crystals with that warning, the HSE06 gaps were within 0.1 eV of VASP's. Its effect on the slabs is untested.", "warnings": ["The 4f electrons of Er are held in the core, as for a trivalent atom, by pslibrary's PAW files with an added f projector that was set by agreement with VASP.", "Nothing tests how far the two crystals would react in time, or whether this interface could be grown. Other faces, endings or oxygen contents can give very different values."], "caution": "Some of these results are doubtful; see the notes after them.", "substrate": {"formula": "BiAlO3", "space_group": "R3c", "lattice_lengths_A": [5.351, 5.351, 13.242], "face": "(11-20)", "cells_in_the_ending": 1, "outer_planes_before_relaxing": "O₂, Bi₂Al₂O at 1.4 Å, O at 1.6 Å, O₄ at 2.7 Å (the cut goes through a plane of O₄, and leaves it partly filled, with O₂)", "on_the_relaxed_bare_face": "each element's outermost atom lies at a depth of 0.0 Å for O, 0.6 Å for Bi and 1.5 Å for Al", "hse06_gap_eV": 3.56, "r2scan_rvv10_gap_without_spin_orbit_coupling_eV": 3.33, "spin_orbit_coupling_included": true, "bare_ionisation_energy_eV": null, "bare_electron_affinity_eV": null}, "film": {"formula": "ErNiSb", "space_group": "F-43m", "lattice_lengths_A": [6.252, 6.252, 6.252], "face": "(110)", "cells_in_the_ending": 1, "outer_planes_before_relaxing": "ErNiSb, ErNiSb at 2.2 Å", "on_the_relaxed_bare_face": "each element's outermost atom lies at a depth of 0.0 Å for Sb, 0.1 Å for Er and 0.3 Å for Ni", "note": "The lattice lengths are the unstrained crystal's, and the bare levels the strained film's.", "hse06_gap_eV": 0.4, "r2scan_rvv10_gap_without_spin_orbit_coupling_eV": 0.38, "spin_orbit_coupling_included": true, "bare_ionisation_energy_eV": 3.86, "bare_electron_affinity_eV": 3.47}, "fit": "3 cells of ErNiSb(110) on 2 of BiAlO₃(11-20), with [1-1-2] along [2-201], in 81.8 Å² and 230 atoms; the film is strained by −0.1% and −1.2% in the plane and +0.6% along its normal", "values": {"valence_offset_eV": 2.77, "conduction_offset_eV": -0.39, "work_of_separation_J_per_m2": null, "shortest_distance_across_A": 2.02, "interface_dipole_eV": null, "alignment": "straddling (type I), with the lower conduction edge in ErNiSb and the higher valence edge in ErNiSb"}, "standard_errors": {"work_of_separation_J_per_m2": null, "valence_offset_eV": 0.1, "conduction_offset_eV": 0.1, "interface_dipole_eV": null, "shortest_distance_across_A": 0.02}, "definitions": {"valence_offset_eV": "The film's valence edge less the substrate's.", "conduction_offset_eV": "The film's conduction edge less the substrate's.", "work_of_separation_J_per_m2": "The energy to part the interface into two relaxed slabs, with the film still strained.", "shortest_distance_across_A": "The shortest distance between an atom of the substrate and one of the film.", "interface_dipole_eV": "How far joining raises the film's levels against the substrate's, from where a common vacuum level puts them.", "standard_errors": "Rough allowances for tied endings, a field in a slab, charge in r²SCAN's bands or a semimetal's gap on the k-mesh. They aren't statistical, and leave out the method's own error."}, "search": ["BiAlO₃ ends, before relaxing and in one cell of its face, in O₂, Bi₂Al₂O at 1.4 Å, O at 1.6 Å, O₄ at 2.7 Å (the cut goes through a plane of O₄, and leaves it partly filled, with O₂)", "ErNiSb ends, before relaxing and in one cell of its face, in ErNiSb, ErNiSb at 2.2 Å", "the potential has no spin, and was given Y in place of Er"], "other_endings": null, "bonding": "shortest distance across 2.02 Å (Ni–O, the film's atom first); contacts within 1.17 times their covalent radii and 0.7 Å of both atoms' shortest: Ni–O 2.4 per nm² at 2.02–2.07 Å, Er–O 8.6 per nm² at 2.05–2.44 Å, Ni–Bi 2.4 per nm² at 2.63–2.68 Å, Sb–Bi 3.7 per nm² at 3.00–3.28 Å", "structure": {"cell_A": [[0.073, 7.593, 0.0], [-10.776, 0.0, 0.0], [0.0, 0.0, 56.0]], "symbols": "O O O Bi Bi Al Al O O O O O O Bi Bi Al Al O O O O O O Bi Bi Al Al O O O O O O Bi Bi Al Al O O O O O O Bi Bi Al Al O O O O O O Bi Bi Al Al O O O O O O Bi Bi Al Al O O O O O O Bi Bi Al Al O O O O O O Bi Bi Al Al O O O O O O Bi Bi Al Al O O O O O O Bi Bi Al Al O O O O O O Bi Bi Al Al O O O O O O Bi Bi Al Al O O O O O O Bi Bi Al Al O O O Er Ni Sb Er Ni Sb Er Ni Sb Er Ni Sb Er Ni Sb Er Ni Sb Er Ni Sb Er Ni Sb Er Ni Sb Er Ni Sb Er Ni Sb Er Ni Sb Er Ni Sb Er Ni Sb Er Ni Sb Er Ni Sb Er Ni Sb Er Ni Sb Er Ni Sb Er Ni Sb Er Ni Sb Er Ni Sb Er Ni Sb Er Ni Sb Er Ni Sb Er Ni Sb Er Ni Sb Er Ni Sb Er Ni Sb Er Ni Sb", "substrate_atoms": 140, "positions_from_the_learned_potential_A": [[-1.21, 2.32, 7.61], [-0.97, 5.78, 7.78], [-2.34, 0.22, 8.68], [-5.54, 0.1, 8.69], [-5.54, 3.9, 8.51], [-2.26, 5.96, 9.12], [-2.27, 2.04, 9.08], [-2.21, 4.07, 9.22], [-0.82, 1.87, 10.16], [-3.72, 6.19, 10.13], [-0.96, 6.3, 10.34], [-3.55, 2.04, 10.33], [-4.9, 4.06, 11.34], [-2.66, 3.9, 11.64], [-2.67, 0.14, 11.65], [-5.08, 2.13, 11.55], [-5.02, 5.93, 11.56], [-4.89, 0.27, 11.89], [-3.46, 5.84, 12.76], [-1.0, 2.37, 12.88], [-3.69, 2.36, 12.96], [-0.77, 5.86, 13.07], [-2.24, 0.26, 14.05], [-5.33, 0.04, 14.26], [-5.29, 3.84, 14.26], [-2.33, 5.91, 14.26], [-2.36, 2.12, 14.26], [-2.2, 4.06, 14.47], [-0.81, 2.07, 15.45], [-3.68, 6.17, 15.53], [-0.98, 6.17, 15.66], [-3.5, 2.07, 15.75], [-4.89, 4.06, 16.72], [-2.59, 3.84, 16.94], [-2.63, 0.04, 16.94], [-5.06, 2.12, 16.94], [-5.02, 5.91, 16.94], [-4.93, 0.26, 17.15], [-3.46, 5.86, 18.12], [-1.02, 2.37, 18.21], [-3.71, 2.37, 18.34], [-0.77, 5.86, 18.42], [-2.24, 0.26, 19.4], [-5.33, 0.04, 19.61], [-5.29, 3.84, 19.61], [-2.33, 5.91, 19.61], [-2.36, 2.12, 19.61], [-2.2, 4.06, 19.82], [-0.83, 2.08, 20.86], [-3.61, 6.15, 20.95], [-0.98, 6.18, 21.08], [-3.48, 2.07, 21.09], [-4.84, 4.05, 22.06], [-2.6, 3.85, 22.16], [-2.62, 0.08, 22.25], [-5.06, 2.19, 22.37], [-5.0, 5.87, 22.25], [-4.89, 0.29, 22.46], [-3.53, 5.95, 23.57], [-0.91, 2.48, 23.64], [-3.62, 2.33, 23.64], [-0.86, 5.84, 23.98], [-2.1, 0.46, 25.03], [-5.38, 0.13, 24.67], [-5.65, 3.87, 26.37], [-2.44, 5.72, 24.93], [-2.28, 2.22, 24.77], [-2.11, 3.91, 25.46], [-0.1, 2.17, 26.3], [-3.19, 5.94, 26.53], [-6.6, 2.32, 7.61], [-6.36, 5.78, 7.78], [-7.72, 0.22, 8.68], [-0.15, 0.1, 8.69], [-0.15, 3.9, 8.51], [-7.65, 5.96, 9.12], [-7.66, 2.04, 9.08], [-7.6, 4.07, 9.22], [-6.21, 1.87, 10.16], [-9.11, 6.19, 10.13], [-6.34, 6.3, 10.34], [-8.94, 2.04, 10.33], [-10.29, 4.06, 11.34], [-8.05, 3.9, 11.64], [-8.06, 0.14, 11.65], [-10.47, 2.13, 11.55], [-10.41, 5.93, 11.56], [-10.28, 0.27, 11.89], [-8.84, 5.84, 12.76], [-6.39, 2.37, 12.88], [-9.07, 2.36, 12.96], [-6.16, 5.86, 13.07], [-7.62, 0.26, 14.05], [-10.71, 0.04, 14.26], [-10.68, 3.84, 14.26], [-7.72, 5.91, 14.26], [-7.75, 2.12, 14.26], [-7.59, 4.06, 14.47], [-6.19, 2.07, 15.45], [-9.06, 6.17, 15.53], [-6.37, 6.17, 15.66], [-8.89, 2.07, 15.75], [-10.28, 4.06, 16.72], [-7.98, 3.84, 16.94], [-8.02, 0.04, 16.94], [-10.45, 2.12, 16.94], [-10.41, 5.91, 16.94], [-10.32, 0.26, 17.15], [-8.85, 5.86, 18.12], [-6.41, 2.37, 18.21], [-9.1, 2.37, 18.34], [-6.16, 5.86, 18.42], [-7.62, 0.26, 19.4], [-10.71, 0.04, 19.61], [-10.68, 3.84, 19.61], [-7.72, 5.91, 19.61], [-7.75, 2.12, 19.61], [-7.59, 4.06, 19.82], [-6.21, 2.09, 20.86], [-9.0, 6.07, 20.96], [-6.31, 6.12, 20.96], [-8.91, 2.1, 21.12], [-10.28, 4.09, 22.1], [-8.04, 3.99, 22.16], [-8.03, 0.12, 22.23], [-10.44, 2.13, 22.32], [-10.45, 5.95, 22.41], [-10.29, 0.26, 22.52], [-8.94, 5.76, 23.6], [-6.28, 2.14, 23.75], [-9.13, 2.42, 23.74], [-6.16, 5.95, 23.61], [-7.72, 0.21, 24.54], [-10.75, 0.16, 25.25], [-10.42, 3.89, 25.01], [-7.54, 5.85, 24.74], [-7.73, 2.11, 24.82], [-7.62, 4.04, 25.15], [-7.87, 1.7, 26.57], [-6.46, 6.28, 26.15], [-5.79, 3.12, 48.33], [-6.6, 5.76, 48.13], [-3.98, 5.66, 48.39], [-5.73, 6.96, 46.04], [-6.66, 1.93, 46.05], [-7.55, 4.43, 46.07], [-5.76, 3.17, 43.8], [-6.63, 5.71, 43.8], [-3.94, 5.71, 43.8], [-9.37, 1.9, 41.57], [-6.67, 1.91, 41.57], [-7.55, 4.44, 41.57], [-5.76, 3.17, 39.35], [-6.63, 5.71, 39.35], [-3.94, 5.71, 39.35], [-5.73, 6.96, 37.12], [-6.67, 1.91, 37.12], [-7.55, 4.44, 37.12], [-5.76, 3.17, 34.9], [-6.63, 5.71, 34.9], [-3.94, 5.71, 34.9], [-5.72, 6.96, 32.65], [-6.67, 1.91, 32.66], [-7.53, 4.44, 32.67], [-5.72, 3.13, 30.42], [-6.62, 5.72, 30.45], [-3.93, 5.69, 30.33], [-5.82, 6.91, 28.06], [-6.56, 2.03, 27.99], [-7.66, 4.38, 28.47], [-2.22, 0.59, 48.33], [-3.03, 3.23, 48.13], [-0.41, 3.13, 48.39], [-2.16, 4.43, 46.04], [-3.02, 7.0, 46.05], [-3.99, 1.9, 46.07], [-2.2, 0.64, 43.8], [-3.07, 3.18, 43.8], [-0.38, 3.18, 43.8], [-5.73, 6.96, 41.57], [-3.03, 6.97, 41.57], [-3.98, 1.91, 41.57], [-2.2, 0.64, 39.35], [-3.07, 3.18, 39.35], [-0.38, 3.18, 39.35], [-2.16, 4.43, 37.12], [-3.03, 6.97, 37.12], [-3.98, 1.91, 37.12], [-2.2, 0.64, 34.9], [-3.07, 3.18, 34.9], [-0.38, 3.18, 34.9], [-2.17, 4.42, 32.62], [-3.03, 6.97, 32.66], [-3.97, 1.91, 32.66], [-2.2, 0.63, 30.4], [-3.04, 3.21, 30.3], [-0.42, 3.18, 30.33], [-2.24, 4.32, 27.71], [-3.05, 6.96, 28.19], [-3.97, 1.79, 28.12], [-9.36, 5.66, 48.33], [-10.24, 0.7, 48.13], [-7.62, 0.6, 48.39], [-9.37, 1.9, 46.04], [-10.22, 4.46, 46.05], [-0.35, 6.96, 46.07], [-9.33, 5.7, 43.8], [-10.27, 0.64, 43.8], [-7.58, 0.65, 43.8], [-2.16, 4.43, 41.57], [-10.24, 4.44, 41.57], [-0.34, 6.97, 41.57], [-9.33, 5.7, 39.35], [-10.27, 0.64, 39.35], [-7.58, 0.65, 39.35], [-9.37, 1.9, 37.12], [-10.24, 4.44, 37.12], [-0.34, 6.97, 37.12], [-9.33, 5.7, 34.9], [-10.27, 0.64, 34.9], [-7.58, 0.65, 34.9], [-9.38, 1.91, 32.62], [-10.25, 4.44, 32.68], [-0.36, 6.99, 32.67], [-9.36, 5.74, 30.5], [-10.26, 0.69, 30.37], [-7.59, 0.65, 30.37], [-9.46, 1.88, 27.96], [-10.18, 4.53, 28.33], [-0.39, 6.85, 28.15]], "relaxed_positions_A": [[-1.21, 2.32, 7.61], [-0.97, 5.78, 7.78], [-2.34, 0.22, 8.68], [-5.54, 0.1, 8.69], [-5.54, 3.9, 8.51], [-2.26, 5.96, 9.12], [-2.27, 2.04, 9.08], [-2.21, 4.07, 9.22], [-0.82, 1.87, 10.16], [-3.72, 6.19, 10.13], [-0.96, 6.3, 10.34], [-3.55, 2.04, 10.33], [-4.9, 4.06, 11.34], [-2.66, 3.9, 11.64], [-2.67, 0.14, 11.65], [-5.08, 2.13, 11.55], [-5.02, 5.93, 11.56], [-4.89, 0.27, 11.89], [-3.46, 5.84, 12.76], [-1.0, 2.37, 12.88], [-3.69, 2.36, 12.96], [-0.77, 5.86, 13.07], [-2.24, 0.26, 14.05], [-5.33, 0.04, 14.26], [-5.29, 3.84, 14.26], [-2.33, 5.91, 14.26], [-2.36, 2.12, 14.26], [-2.2, 4.06, 14.47], [-0.81, 2.07, 15.45], [-3.68, 6.17, 15.53], [-0.98, 6.17, 15.66], [-3.5, 2.07, 15.75], [-4.89, 4.06, 16.72], [-2.59, 3.84, 16.94], [-2.63, 0.04, 16.94], [-5.06, 2.12, 16.94], [-5.02, 5.91, 16.94], [-4.93, 0.26, 17.15], [-3.46, 5.86, 18.12], [-1.02, 2.37, 18.21], [-3.71, 2.37, 18.34], [-0.77, 5.86, 18.42], [-2.24, 0.26, 19.4], [-5.33, 0.04, 19.61], [-5.29, 3.84, 19.61], [-2.33, 5.91, 19.61], [-2.36, 2.12, 19.61], [-2.2, 4.06, 19.82], [-0.8, 2.08, 20.77], [-3.63, 6.2, 20.96], [-1.01, 6.2, 21.09], [-3.44, 2.03, 21.13], [-4.86, 4.06, 21.97], [-2.58, 3.81, 22.18], [-2.65, 0.04, 22.31], [-5.11, 2.2, 22.36], [-5.04, 5.86, 22.27], [-4.93, 0.29, 22.53], [-3.55, 5.9, 23.63], [-1.14, 2.35, 23.44], [-3.79, 2.4, 23.69], [-0.96, 5.96, 24.26], [-2.13, 0.68, 25.35], [-5.4, 0.07, 24.77], [-5.43, 3.12, 26.54], [-2.56, 5.54, 25.06], [-2.36, 2.28, 24.7], [-2.21, 3.83, 25.55], [-0.36, 2.79, 27.42], [-3.36, 5.84, 26.66], [-6.6, 2.32, 7.61], [-6.36, 5.78, 7.78], [-7.72, 0.22, 8.68], [-0.15, 0.1, 8.69], [-0.15, 3.9, 8.51], [-7.65, 5.96, 9.12], [-7.66, 2.04, 9.08], [-7.6, 4.07, 9.22], [-6.21, 1.87, 10.16], [-9.11, 6.19, 10.13], [-6.34, 6.3, 10.34], [-8.94, 2.04, 10.33], [-10.29, 4.06, 11.34], [-8.05, 3.9, 11.64], [-8.06, 0.14, 11.65], [-10.47, 2.13, 11.55], [-10.41, 5.93, 11.56], [-10.28, 0.27, 11.89], [-8.84, 5.84, 12.76], [-6.39, 2.37, 12.88], [-9.07, 2.36, 12.96], [-6.16, 5.86, 13.07], [-7.62, 0.26, 14.05], [-10.71, 0.04, 14.26], [-10.68, 3.84, 14.26], [-7.72, 5.91, 14.26], [-7.75, 2.12, 14.26], [-7.59, 4.06, 14.47], [-6.19, 2.07, 15.45], [-9.06, 6.17, 15.53], [-6.37, 6.17, 15.66], [-8.89, 2.07, 15.75], [-10.28, 4.06, 16.72], [-7.98, 3.84, 16.94], [-8.02, 0.04, 16.94], [-10.45, 2.12, 16.94], [-10.41, 5.91, 16.94], [-10.32, 0.26, 17.15], [-8.85, 5.86, 18.12], [-6.41, 2.37, 18.21], [-9.1, 2.37, 18.34], [-6.16, 5.86, 18.42], [-7.62, 0.26, 19.4], [-10.71, 0.04, 19.61], [-10.68, 3.84, 19.61], [-7.72, 5.91, 19.61], [-7.75, 2.12, 19.61], [-7.59, 4.06, 19.82], [-6.15, 2.07, 20.77], [-9.07, 6.16, 20.91], [-6.33, 6.18, 20.97], [-8.9, 2.09, 21.06], [-10.37, 4.11, 22.04], [-8.02, 3.84, 22.27], [-8.08, 0.13, 22.29], [-10.51, 2.16, 22.32], [-10.38, 5.93, 22.33], [-10.37, 0.25, 22.52], [-8.96, 5.92, 23.63], [-6.55, 2.35, 23.43], [-9.17, 2.38, 23.55], [-6.18, 5.91, 23.65], [-7.56, 0.32, 24.61], [-10.87, 0.1, 25.15], [-10.04, 3.85, 25.7], [-7.53, 5.79, 24.79], [-7.82, 2.16, 24.72], [-7.82, 4.04, 25.1], [-8.97, 1.94, 26.11], [-6.55, 6.28, 26.24], [-5.53, 2.87, 48.37], [-6.34, 5.5, 48.16], [-3.72, 5.4, 48.42], [-5.47, 6.7, 46.08], [-6.4, 1.67, 46.09], [-7.29, 4.17, 46.1], [-5.5, 2.91, 43.83], [-6.37, 5.45, 43.83], [-3.68, 5.45, 43.83], [-9.11, 1.64, 41.61], [-6.41, 1.65, 41.61], [-7.29, 4.18, 41.61], [-5.5, 2.91, 39.38], [-6.37, 5.45, 39.38], [-3.68, 5.45, 39.38], [-5.47, 6.7, 37.16], [-6.41, 1.65, 37.16], [-7.29, 4.18, 37.16], [-5.5, 2.91, 34.93], [-6.37, 5.45, 34.94], [-3.68, 5.45, 34.93], [-5.47, 6.69, 32.68], [-6.41, 1.63, 32.73], [-7.29, 4.18, 32.73], [-5.49, 2.89, 30.56], [-6.38, 5.42, 30.45], [-3.66, 5.43, 30.45], [-5.27, 6.21, 27.84], [-6.39, 1.64, 28.49], [-7.49, 3.99, 28.53], [-1.96, 0.33, 48.37], [-2.77, 2.97, 48.16], [-0.15, 2.87, 48.42], [-1.9, 4.17, 46.08], [-2.76, 6.74, 46.09], [-3.73, 1.64, 46.1], [-1.94, 0.38, 43.83], [-2.81, 2.92, 43.83], [-0.12, 2.92, 43.83], [-5.47, 6.7, 41.61], [-2.77, 6.71, 41.61], [-3.72, 1.65, 41.61], [-1.94, 0.38, 39.38], [-2.81, 2.92, 39.38], [-0.12, 2.92, 39.38], [-1.9, 4.17, 37.16], [-2.77, 6.71, 37.16], [-3.72, 1.65, 37.16], [-1.94, 0.38, 34.93], [-2.81, 2.92, 34.94], [-0.12, 2.92, 34.93], [-1.92, 4.18, 32.71], [-2.77, 6.71, 32.72], [-3.71, 1.64, 32.73], [-1.89, 0.38, 30.52], [-2.81, 2.9, 30.47], [-0.15, 2.96, 30.54], [-2.15, 4.03, 27.77], [-2.66, 6.74, 28.37], [-3.81, 1.42, 28.43], [-9.1, 5.4, 48.37], [-9.98, 0.44, 48.16], [-7.36, 0.34, 48.42], [-9.11, 1.64, 46.08], [-9.96, 4.21, 46.09], [-0.09, 6.7, 46.1], [-9.07, 5.44, 43.83], [-10.01, 0.39, 43.83], [-7.32, 0.39, 43.83], [-1.9, 4.17, 41.61], [-9.98, 4.18, 41.61], [-0.08, 6.71, 41.61], [-9.07, 5.44, 39.38], [-10.01, 0.39, 39.38], [-7.32, 0.39, 39.38], [-9.11, 1.64, 37.16], [-9.98, 4.18, 37.16], [-0.08, 6.71, 37.16], [-9.07, 5.44, 34.93], [-10.01, 0.39, 34.94], [-7.32, 0.39, 34.93], [-9.1, 1.64, 32.7], [-9.99, 4.18, 32.74], [-0.09, 6.71, 32.75], [-9.11, 5.5, 30.55], [-10.01, 0.4, 30.55], [-7.32, 0.33, 30.43], [-9.38, 1.6, 28.13], [-10.03, 4.21, 28.35], [-0.15, 6.58, 28.23]], "largest_force_eV_per_A": 0.049}, "notes_on_the_results": {"warnings": ["BiAlO₃'s bare levels, and so the dipole, are those of its partly filled plane, and may be far from a real surface's. So may the line-up, where the crystals hardly bond.", "The joined cell has next to no gap in r²SCAN, so the offsets depend on how the states there are filled.", "The joined cell has rearranged, moving an atom of O in BiAlO₃ by 2.8 Å, and another search could end elsewhere.", "The crystals have begun to react or mix, and the values include that. These atoms have lost at least half of their shortest bonds to their own crystal, and are bonded to the other: 1 Bi of BiAlO₃ (from O to Ni) and 1 O of BiAlO₃ (from Al to Ni).", "Alone, the slab of BiAlO₃ has rearranged, moving an atom of O by 2.7 Å. Its bare levels are that slab's, and the work is measured against it.", "The comparison with measurements had no search of the whole zone, and took every spin–orbit shift from r²SCAN, so it doesn't test how the edges of BiAlO₃ are found here.", "Another pair of endings ties with the first, in this ranking or in the potential's alone, so its values could have come first."], "why_null": "Values of bare_ionisation_energy_eV, bare_electron_affinity_eV, work_of_separation_J_per_m2, interface_dipole_eV and other_endings that aren't known to be sound are left out."}, "run_times": ["structure search with the learned potential PET-MAD and D3 (230 atoms): 1,272 s on 16 vCPUs (AMD EPYC).", "r²SCAN+rVV10 potentials and edges of a bulk crystal in our DFT code, 2 runs (3 to 10 atoms): 5 s each on 16 vCPUs (AMD EPYC).", "HSE06 band edges of a bulk crystal in our DFT code (10 atoms): 10 s on 16 vCPUs (AMD EPYC).", "HSE06 band edges of a bulk crystal in our DFT code (3 atoms): 26 s on 16 vCPUs (AMD EPYC).", "r²SCAN+rVV10 relaxation of a slab in our DFT code, 9 runs (90 to 230 atoms): 86 to 3,602 s each on 16 vCPUs (AMD EPYC, Intel Xeon).", "r²SCAN+rVV10 single point of a slab in our DFT code, 7 runs (90 to 230 atoms): 68 to 529 s each on 16 vCPUs (AMD EPYC, Intel Xeon).", "HSE06 band edges of BiAlO₃, at listed points and over the zone, in our DFT code (10 atoms): 27 s on 16 vCPUs (AMD EPYC).", "HSE06 band edges of BiAlO₃ over the zone, without and with spin–orbit coupling, each started from r²SCAN, in our DFT code (10 atoms): 549 s on 16 vCPUs (Intel Xeon).", "HSE06 band edges of ErNiSb, at listed points and over the zone, in our DFT code (3 atoms): 11 s on 16 vCPUs (Intel Xeon)."]}